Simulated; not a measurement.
{"series": "Core-level shifts of the host's atoms around an interstitial guest in β-Ga₂O₃", "what_changes": "the guest and the charge, and with them at times the shape or the kind of site", "about": "These values are gathered from the members' own records, and the series may have further members that aren't given here. A pair of members is compared in the methods that have both. The methods disagree on it if two put it in opposite orders, each by more than any stated margin, and it's otherwise too close to tell if one is within that margin. Signs are counted likewise. A percentage is null where the mean size is within the margin. Agreement between methods doesn't show that they're right.", "quantities": [{"quantity": "the O 1s shift of any O that is bonded to H, or else of the defect's own O, or else of the one whose bonds it changes most, or if our count of bonds finds none, of the one within 5.5 Å that has the largest initial-state shift, against its own site in the perfect crystal (or, if it's on none, the mean of the sites), in eV", "methods_and_checks": ["Each is a ΔSCF shift in VASP, with a whole core hole, on r²SCAN's structure in a cell of 170 sites, and is positive for a higher binding energy. A small v is a vacancy. This method missed its lab check: r²SCAN's shifts of hosts' atoms were a mean 56% off those measured for the same bonds at surfaces, at interfaces and in films, mostly too large at charged defects and too small at neutral ones, and its shifts of guests were 89% off. That of Si–H in silicon had the wrong sign, and no metal's line was checked."], "members": [{"member": "C_i(+2)", "note": "The O is on or near a site of its own, 1.3 Å from the nearest part of the defect, and has 1 C at 1.31 Å and 1 Ga at 1.99 Å.", "r²SCAN": 3.17, "HSE06": 3.25, "PBEsol": 3.01}, {"member": "C_i(+4)", "note": "The O is on or near a site of its own, 1.3 Å from the nearest part of the defect, and has 1 C at 1.29 Å and 1 Ga at 2.14 Å.", "r²SCAN": 4.22, "HSE06": 4.3, "PBEsol": 3.95}, {"member": "C_i(0)", "note": "The O is on or near a site of its own, 1.3 Å from the nearest part of the defect, and has 1 C at 1.26 Å and 1 Ga at 1.92 Å. The site of O that holds C and O is of kind 3 of 3, which has 3 Ga at 1.84 to 1.94 Å in the perfect crystal.", "r²SCAN": 1.59, "HSE06": 1.65, "PBEsol": 1.55}, {"member": "H_i(+1)", "note": "The O is on or near a site of its own, 1.1 Å from the nearest part of the defect, and has 1 H at 1.07 Å, 3 Ga at 1.93 to 2.12 Å and 1 O at 2.46 Å.", "r²SCAN": 2.01, "HSE06": 2.03, "PBEsol": 1.88}, {"member": "Li_i(+1)", "note": "The O is on or near a site of its own, 1.8 Å from the nearest part of the defect, and has 1 Li at 1.75 Å and 3 Ga at 1.89 to 1.99 Å.", "r²SCAN": 0.66, "HSE06": 0.67, "PBEsol": 0.62}, {"member": "N_i(+3)", "note": "The O is on or near a site of its own, 1.4 Å from the nearest part of the defect, and has 1 N at 1.39 Å and 1 Ga at 1.96 Å. In the search for starts, the same atoms had a lower state as another defect, so this one is metastable.", "r²SCAN": 3.62, "HSE06": 3.7, "PBEsol": 3.48}, {"member": "N_i(-1)", "note": "The O is part of the defect itself, on no site of O's own or sharing one, and has 1 N at 1.44 Å and 2 Ga at 1.98 Å. The site of O that holds N is of kind 3 of 3, which has 3 Ga at 1.84 to 1.94 Å in the perfect crystal.", "r²SCAN": -0.33, "HSE06": -0.35, "PBEsol": -0.23}], "agreement": {"margin": 0.1, "all methods": {"on_each_member's_sign": {"agree": 7, "disagree": 0}, "on_each_pair's_order": {"agree": 21, "disagree": 0}}, "HSE06 against r²SCAN": {"on_each_member's_sign": {"agree": 7, "disagree": 0}, "on_each_pair's_order": {"agree": 21, "disagree": 0}, "mean_difference": 0.0443, "mean_absolute_difference_as_percent_of_the_mean_size": 2.2, "mean_absolute_difference_in_changes_between_members_as_percent_of_their_mean_size": 2.4}, "PBEsol against r²SCAN": {"on_each_member's_sign": {"agree": 7, "disagree": 0}, "on_each_pair's_order": {"agree": 21, "disagree": 0}, "mean_difference": -0.0971, "mean_absolute_difference_as_percent_of_the_mean_size": 5.6, "mean_absolute_difference_in_changes_between_members_as_percent_of_their_mean_size": 6.9}}}, {"quantity": "the Ga 2p shift of the defect's own Ga, or else of the one whose bonds it changes most, or if our count of bonds finds none, of the one within 5.5 Å that has the largest initial-state shift, against its own site in the perfect crystal (or, if it's on none, the mean of the sites), in eV", "methods_and_checks": ["Each is a ΔSCF shift in VASP, with a whole core hole, on r²SCAN's structure in a cell of 170 sites, and is positive for a higher binding energy. A small v is a vacancy. This method missed its lab check: r²SCAN's shifts of hosts' atoms were a mean 56% off those measured for the same bonds at surfaces, at interfaces and in films, mostly too large at charged defects and too small at neutral ones, and its shifts of guests were 89% off. That of Si–H in silicon had the wrong sign, and no metal's line was checked."], "members": [{"member": "C_i(+2)", "note": "The Ga is on or near a site of its own, 2.0 Å from the nearest part of the defect, and has 3 O at 1.81 to 1.85 Å and 1 C at 1.96 Å.", "r²SCAN": 0.68, "HSE06": 0.7, "PBEsol": 0.62}, {"member": "C_i(+4)", "note": "The Ga is on or near a site of its own, 2.6 Å from the nearest part of the defect, and has 6 O at 1.84 to 2.36 Å.", "r²SCAN": 2.33, "HSE06": 2.37, "PBEsol": 2.21}, {"member": "C_i(0)", "note": "The Ga is on or near a site of its own, 2.0 Å from the nearest part of the defect, and has 1 C at 1.97 Å and 5 O at 1.97 to 2.23 Å. The site of O that holds C and O is of kind 3 of 3, which has 3 Ga at 1.84 to 1.94 Å in the perfect crystal.", "r²SCAN": -0.46, "HSE06": -0.43, "PBEsol": -0.46}, {"member": "H_i(+1)", "note": "The Ga is on or near a site of its own, 2.4 Å from the nearest part of the defect, and has 4 O at 1.80 to 1.94 Å. It was chosen for its initial-state shift.", "r²SCAN": 0.72, "HSE06": 0.74, "PBEsol": 0.68}, {"member": "Li_i(+1)", "note": "The Ga is on or near a site of its own, 2.3 Å from the nearest part of the defect, and has 6 O at 1.88 to 2.13 Å and 1 Li at 2.30 Å.", "r²SCAN": 0.64, "HSE06": 0.65, "PBEsol": 0.61}, {"member": "N_i(+3)", "note": "The Ga is on or near a site of its own, 4.1 Å from the nearest part of the defect, and has 5 O at 1.89 to 2.04 Å. In the search for starts, the same atoms had a lower state as another defect, so this one is metastable.", "r²SCAN": 1.29, "HSE06": 1.32, "PBEsol": 1.27}, {"member": "N_i(-1)", "note": "The Ga is on or near a site of its own, 2.0 Å from the nearest part of the defect, and has 5 O at 1.95 to 2.10 Å and 1 N at 1.99 Å. The site of O that holds N is of kind 3 of 3, which has 3 Ga at 1.84 to 1.94 Å in the perfect crystal.", "r²SCAN": -0.49, "HSE06": -0.5, "PBEsol": -0.48}], "agreement": {"margin": 0.1, "all methods": {"on_each_member's_sign": {"agree": 7, "disagree": 0}, "on_each_pair's_order": {"agree": 17, "disagree": 0, "too_close_to_tell": 4}}, "HSE06 against r²SCAN": {"on_each_member's_sign": {"agree": 7, "disagree": 0}, "on_each_pair's_order": {"agree": 17, "disagree": 0, "too_close_to_tell": 4}, "mean_difference": 0.02, "mean_absolute_difference_as_percent_of_the_mean_size": 2.4, "mean_absolute_difference_in_changes_between_members_as_percent_of_their_mean_size": 1.7}, "PBEsol against r²SCAN": {"on_each_member's_sign": {"agree": 7, "disagree": 0}, "on_each_pair's_order": {"agree": 17, "disagree": 0, "too_close_to_tell": 4}, "mean_difference": -0.0371, "mean_absolute_difference_as_percent_of_the_mean_size": 4.2, "mean_absolute_difference_in_changes_between_members_as_percent_of_their_mean_size": 4.4}}}]}